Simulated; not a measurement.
{"series": "Defects on a site of Cu in cuprite Cu2O, at the charge -1", "what_changes": "the guest", "about": "These values are gathered from the members' own records, and the series may have further members that aren't given here. A pair of members is compared in the methods that have both. The methods disagree on it if two put it in opposite orders, each by more than any stated margin, and it's otherwise too close to tell if one is within that margin. Signs are counted likewise. A percentage is null where the mean size is within the margin. Agreement between methods doesn't show that they're right.", "quantities": [{"quantity": "the relaxation volume with the Fermi level tied to the valence band's edge, in Å³", "methods_and_checks": ["Plane-wave PAW DFT, from supercells' stresses, with each method on its own lattice. Against measurements, and as a share of their mean size, HSE06 missed the volumes of 12 dopants in Si, Ge, GaAs and diamond by 20% on average, the pressure shifts of 16 levels in Si, Ge, GaAs and InP by 19%, and the traceless dipoles of 6 defects in Si and diamond by 26%, with every clear sign right. Most of those levels' shifts are largely the band's own. No other host was checked, and so no oxide or nitride."], "members": [{"member": "Zn on a site of Cu", "HSE06": 4.8, "DD-r²SCAN": 2.6, "r²SCAN": 3.0, "HSEsol": 2.7}, {"member": "a vacancy of Cu", "HSE06": -5.5, "DD-r²SCAN": -8.6, "r²SCAN": -10.7}], "agreement": {"margin": 0.7, "all methods": {"on_each_member's_sign": {"agree": 2, "disagree": 0}, "on_each_pair's_order": {"agree": 1, "disagree": 0}}, "DD-r²SCAN against HSE06": {"on_each_member's_sign": {"agree": 2, "disagree": 0}, "on_each_pair's_order": {"agree": 1, "disagree": 0}, "mean_difference": -2.65, "mean_absolute_difference_as_percent_of_the_mean_size": 51.5, "mean_absolute_difference_in_changes_between_members_as_percent_of_their_mean_size": 8.7}, "r²SCAN against HSE06": {"on_each_member's_sign": {"agree": 2, "disagree": 0}, "on_each_pair's_order": {"agree": 1, "disagree": 0}, "mean_difference": -3.5, "mean_absolute_difference_as_percent_of_the_mean_size": 68.0, "mean_absolute_difference_in_changes_between_members_as_percent_of_their_mean_size": 33.0}}}]}